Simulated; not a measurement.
{"material": "R-3c Fe₂O₃(0001) on F-43m AlSb(111)B", "family": "junctions of semiconductors and insulators", "design": {"substrate": "AlSb", "film": "Fe2O3", "fit": 1}, "method": "One abrupt interface between two stoichiometric slabs in vacuum, at 0 K, with the film strained to the substrate. Indices are on the axes of each space group's standard setting. Each crystal was relaxed beforehand in r²SCAN+rVV10 in VASP. The learned potential PET-MAD ranked its faces and endings, and with D3 chose the arrangement, and but for magnetic metals and some other magnets set the film's thinning and inner displacements and each slab's far face, which DFT holds as they are. r²SCAN+rVV10 in our DFT code (PAW, 480 eV, dipole correction) relaxed up to 6 Å on each side of the interface, and the same atoms of each slab alone, for up to three pairs of endings. The values are those of the pair with the highest work of separation less the cost of its two cuts, which is the potential's less what the bare slabs gain in DFT. Band edges are those of the unstrained bulk crystals in HSE06, plus any spin–orbit shift from r²SCAN in VASP, lined up by the atoms' potentials in each slab's middle, and followed to the interface along any field there.", "check_against_measurements": {"summary": "The valence offsets were compared with published measurements on 103 pairs, whatever face was measured, and the conduction offsets on 40, many of them derived from measured gaps. They were 0.91 and 0.93 eV off (root mean square). Half of the valence offsets were within 0.38 eV, but 19 missed by over 1 eV, and the worst by 3.9 eV. Sorted afterwards, those with a face that is said to be made neutral by a partly filled plane, or with a warning of a field, did no better than predicting no change, and those with a gap of over 6 eV were about 1.2 eV off. The work and the dipole are unchecked. About a fifth of the library was added after this comparison: most of its magnets, ordered alloys and semimetals, every crystal of over 24 atoms, and those with Pr, Nd or a noble gas.", "properties": {"valence offset": {"bar": "missed, with a mean error in a change of 0.92 eV, against a bar of 0.35 and 1.76 for predicting no change", "least_change_taken_as_resolved": "0.95 eV"}, "conduction offset": {"bar": "missed, with a mean error in a change of 0.70 eV, against a bar of 0.35 and 1.42 for predicting no change", "least_change_taken_as_resolved": "0.95 eV"}}}, "known_limit": "Our DFT code often warns that a k-mesh, which is shifted off Γ, lacks the crystal's symmetry. For 107 bulk crystals with that warning, the HSE06 gaps were within 0.1 eV of VASP's. Its effect on the slabs is untested.", "warnings": ["HSE06 can miss a magnet's gap by over 1 eV. It makes those of iron(III)'s and chromium(III)'s oxides too wide, and those of manganese(II)'s compounds too narrow.", "Nothing tests how far the two crystals would react in time, or whether this interface could be grown. Other faces, endings or oxygen contents can give very different values."], "caution": "Some of these results are doubtful; see the notes after them.", "substrate": {"formula": "AlSb", "space_group": "F-43m", "lattice_lengths_A": [6.165, 6.165, 6.165], "face": "(111)B", "cells_in_the_ending": 4, "outer_planes_before_relaxing": "Al, Sb₄ at 2.7 Å", "on_the_relaxed_bare_face": "each element's outermost atom lies at a depth of 0.0 Å for Al and 0.8 Å for Sb", "hse06_gap_eV": 1.55, "r2scan_rvv10_gap_without_spin_orbit_coupling_eV": 1.45, "spin_orbit_coupling_included": true, "bare_ionisation_energy_eV": 4.82, "bare_electron_affinity_eV": 3.27}, "film": {"formula": "Fe2O3", "space_group": "R-3c", "lattice_lengths_A": [4.993, 4.993, 13.698], "face": "(0001)", "cells_in_the_ending": 1, "outer_planes_before_relaxing": "Fe, O₃ at 0.8 Å, Fe at 1.7 Å, Fe at 2.3 Å", "on_the_relaxed_bare_face": "each element's outermost atom lies at a depth of 0.0 Å for Fe and 0.2 Å for O", "space_group_note": "The group is that without the spins. The cell was relaxed in a magnetic order of lower symmetry.", "note": "The lattice lengths are the unstrained crystal's, and the bare levels the strained film's.", "hse06_gap_eV": 3.44, "r2scan_rvv10_gap_without_spin_orbit_coupling_eV": 1.54, "spin_orbit_coupling_included": false, "bare_ionisation_energy_eV": 6.16, "bare_electron_affinity_eV": 2.72}, "fit": "3 cells of Fe₂O₃(0001) on 4 of AlSb(111)B, with [1-100] along [10-1], in 65.8 Å² and 206 atoms; the film is strained by +0.8% and +0.8% in the plane and −0.6% along its normal", "values": {"valence_offset_eV": -1.96, "conduction_offset_eV": -0.07, "work_of_separation_J_per_m2": 1.96, "shortest_distance_across_A": 1.76, "interface_dipole_eV": -0.62, "alignment": "between types I and II, as the two conduction edges are nearly level"}, "standard_errors": {}, "definitions": {"valence_offset_eV": "The film's valence edge less the substrate's.", "conduction_offset_eV": "The film's conduction edge less the substrate's.", "work_of_separation_J_per_m2": "The energy to part the interface into two relaxed slabs, with the film still strained.", "shortest_distance_across_A": "The shortest distance between an atom of the substrate and one of the film.", "interface_dipole_eV": "How far joining raises the film's levels against the substrate's, from where a common vacuum level puts them."}, "search": ["the learned potential PET-MAD, with D3's dispersion, relaxed 32 placings of 2 pairs of endings, and has a work of separation of 1.84 J/m² for this one", "AlSb(111)B is made neutral by a partly filled outer plane, and ends, before relaxing and in 4 cells of its face, in Al, Sb₄ at 2.7 Å", "Fe₂O₃ ends, before relaxing and in one cell of its face, in Fe, O₃ at 0.8 Å, Fe at 1.7 Å, Fe at 2.3 Å", "the potential has no spin, and was given Ga in place of Fe"], "other_endings": [], "bonding": "shortest distance across 1.76 Å (O–Al, the film's atom first); contacts within 1.17 times their covalent radii and 0.7 Å of both atoms' shortest: O–Al 4.6 per nm² at 1.76 Å, Fe–Sb 4.6 per nm² at 2.74 Å", "magnetism": ["bulk Fe₂O₃ is antiferromagnetic, with 3.9 µB on Fe, which came lowest from 10 collinear starts in VASP's r²SCAN before it was relaxed, by 102 meV for each magnetic atom; longer and non-collinear orders weren't tried, and the real crystal's may differ", "in our DFT code's spheres, which differ from VASP's, its magnetic atoms nearest the interface have 3.4 µB on Fe, against 3.4 µB on Fe at the bare face; inside the slab they have 3.7 µB on Fe", "Fe₂O₃'s cells are counted as magnetic ones, and its slab's moments needn't cancel", "with spins started as in the bulk, the joined cell has 0.2 µB, and its parts 0.0"], "moments_of_the_structures_atoms_bohr_magnetons": [-0.0, -0.0, -0.0, -0.0, -0.0, -0.0, -0.0, -0.0, -0.0, -0.0, -0.0, -0.0, -0.0, -0.0, -0.0, -0.0, -0.0, -0.0, -0.0, -0.0, -0.0, -0.0, -0.0, 0.0, 0.0, 0.0, -0.0, -0.0, -0.0, -0.0, -0.0, 0.0, 0.0, 0.0, 0.0, -0.0, -0.0, -0.0, -0.0, 0.0, 0.0, 0.0, -0.0, 0.0, 0.0, 0.0, 0.0, 0.01, 0.01, 0.01, 0.01, 0.04, 0.04, 0.04, -0.01, 0.0, 3.34, -0.02, -0.02, -0.02, -3.64, -3.77, 0.04, 0.04, 0.04, 3.69, 3.73, 0.0, 0.0, 0.0, -3.71, -3.71, -0.0, -0.0, -0.0, 3.73, 3.73, -0.0, -0.0, -0.0, -3.72, -3.72, -0.0, -0.0, -0.0, 3.73, 3.73, -0.0, 0.0, -0.0, -3.72, -3.69, -0.01, -0.04, 0.02, 3.72, 3.66, -0.02, -0.02, 0.07, -3.34, -3.66, 0.01, 0.01, 0.01, 3.35, 3.34, -0.02, -0.02, -0.02, -3.64, -3.77, 0.04, 0.04, 0.04, 3.69, 3.73, 0.0, 0.0, 0.0, -3.71, -3.71, -0.0, -0.0, -0.0, 3.73, 3.73, -0.0, -0.0, -0.0, -3.72, -3.72, -0.0, -0.0, -0.0, 3.73, 3.73, -0.0, 0.0, -0.0, -3.72, -3.72, 0.02, -0.01, -0.04, 3.72, 3.66, 0.07, 0.07, 0.04, -3.78, -3.66, -0.03, -0.03, -0.03, 3.35, 3.34, -0.02, -0.02, -0.02, -3.64, -3.77, 0.04, 0.04, 0.04, 3.69, 3.73, 0.0, 0.0, 0.0, -3.71, -3.71, -0.0, -0.0, -0.0, 3.73, 3.73, -0.0, -0.0, -0.0, -3.72, -3.72, -0.0, -0.0, -0.0, 3.73, 3.73, -0.0, -0.0, -0.0, -3.72, -3.71, -0.04, 0.02, -0.01, 3.72, 3.66, 0.04, 0.04, -0.02, -3.77, -3.66, -0.02, -0.02, -0.02, 3.35], "structure": {"cell_A": [[8.719, 0.0, 0.0], [4.359, 7.551, 0.0], [0.0, 0.0, 60.48]], "symbols": "Al Al Al Sb Sb Sb Sb Al Al Al Al Sb Sb Sb Sb Al Al Al Al Sb Sb Sb Sb Al Al Al Al Sb Sb Sb Sb Al Al Al Al Sb Sb Sb Sb Al Al Al Al Sb Sb Sb Sb Al Al Al Al Sb Sb Sb Sb Al Fe O O O Fe Fe O O O Fe Fe O O O Fe Fe O O O Fe Fe O O O Fe Fe O O O Fe Fe O O O Fe Fe O O O Fe Fe O O O Fe Fe O O O Fe Fe O O O Fe Fe O O O Fe Fe O O O Fe Fe O O O Fe Fe O O O Fe Fe O O O Fe Fe O O O Fe Fe O O O Fe Fe O O O Fe Fe O O O Fe Fe O O O Fe Fe O O O Fe Fe O O O Fe Fe O O O Fe Fe O O O Fe Fe O O O Fe Fe O O O Fe Fe O O O Fe Fe O O O Fe Fe O O O Fe", "substrate_atoms": 56, "positions_from_the_learned_potential_A": [[10.74, 6.19, 7.76], [8.72, 2.7, 7.76], [6.7, 6.19, 7.75], [4.36, 7.54, 7.85], [2.45, 3.62, 7.71], [4.37, 0.29, 7.71], [6.29, 3.62, 7.71], [0.01, 0.01, 10.56], [2.19, 3.78, 10.4], [4.37, 0.0, 10.4], [6.55, 3.78, 10.4], [2.21, 1.27, 11.36], [4.37, 5.02, 11.36], [6.53, 1.27, 11.36], [8.73, 5.04, 11.34], [2.18, 1.26, 14.02], [4.36, 5.03, 14.02], [6.54, 1.26, 14.02], [8.72, 5.03, 14.02], [4.36, 2.52, 14.91], [6.54, 6.29, 14.91], [8.72, 2.52, 14.91], [10.9, 6.29, 14.91], [4.36, 2.52, 17.58], [6.54, 6.29, 17.58], [8.72, 2.52, 17.58], [10.9, 6.29, 17.58], [6.54, 3.78, 18.47], [8.72, 7.55, 18.47], [10.9, 3.78, 18.47], [0.0, 0.0, 18.47], [6.54, 3.78, 21.14], [8.72, 7.55, 21.14], [10.9, 3.78, 21.14], [0.0, 0.0, 21.14], [8.72, 5.03, 22.03], [6.54, 1.26, 22.03], [4.36, 5.03, 22.03], [2.18, 1.26, 22.03], [8.72, 5.03, 24.7], [6.54, 1.26, 24.7], [4.36, 5.03, 24.7], [2.18, 1.26, 24.7], [10.9, 6.29, 25.58], [8.75, 2.53, 25.58], [6.51, 6.31, 25.58], [4.36, 2.48, 25.58], [10.9, 6.29, 28.26], [8.83, 2.63, 28.26], [6.38, 6.34, 28.26], [4.39, 2.36, 28.26], [8.58, 0.17, 29.18], [2.39, 3.81, 29.18], [8.64, 7.35, 29.18], [6.54, 3.78, 28.9], [6.54, 3.78, 31.51], [9.45, 3.78, 52.77], [5.15, 4.52, 52.65], [7.88, 4.61, 52.65], [6.59, 2.2, 52.65], [7.99, 6.29, 51.78], [6.54, 3.78, 51.42], [9.34, 5.52, 50.43], [6.65, 5.51, 50.43], [3.63, 0.3, 50.43], [5.08, 6.29, 49.59], [7.99, 6.29, 49.02], [8.13, 4.52, 48.2], [6.38, 2.02, 48.2], [9.45, 7.3, 48.2], [6.54, 3.78, 47.38], [9.44, 3.78, 46.75], [7.85, 3.03, 45.93], [5.24, 3.01, 45.93], [6.53, 5.29, 45.93], [7.99, 6.29, 45.12], [6.54, 3.78, 44.47], [6.68, 7.04, 43.66], [9.29, 7.06, 43.66], [8.0, 4.78, 43.66], [5.08, 6.29, 42.84], [7.99, 6.29, 42.21], [6.4, 5.55, 41.39], [8.14, 3.01, 41.38], [9.43, 5.29, 41.39], [6.54, 3.78, 40.58], [9.44, 3.78, 39.93], [5.22, 4.52, 39.12], [7.84, 4.54, 39.12], [6.55, 2.27, 39.12], [7.99, 6.29, 38.3], [6.54, 3.78, 37.67], [9.3, 5.55, 36.85], [6.69, 5.53, 36.84], [3.62, 0.25, 36.84], [5.06, 6.32, 36.05], [8.05, 6.39, 35.43], [8.13, 4.58, 34.63], [6.44, 2.0, 34.63], [9.5, 7.3, 34.63], [6.54, 3.78, 34.73], [9.36, 3.74, 33.2], [7.93, 2.88, 32.13], [5.07, 3.01, 32.12], [6.61, 5.43, 32.13], [8.17, 6.48, 31.7], [5.09, 6.29, 52.77], [9.51, 7.04, 52.65], [12.24, 7.13, 52.65], [10.95, 4.72, 52.65], [7.99, 1.26, 51.78], [10.9, 6.29, 51.42], [0.62, 0.49, 50.43], [6.65, 0.48, 50.43], [7.99, 2.81, 50.43], [5.08, 1.26, 49.59], [7.99, 1.26, 49.02], [12.49, 7.04, 48.2], [10.74, 4.54, 48.2], [9.45, 2.27, 48.2], [10.9, 6.29, 47.38], [5.08, 6.29, 46.75], [3.49, 5.55, 45.93], [9.6, 5.53, 45.93], [6.53, 0.25, 45.93], [7.99, 1.26, 45.12], [10.9, 6.29, 44.47], [6.68, 2.0, 43.66], [9.29, 2.02, 43.66], [12.36, 7.3, 43.66], [5.08, 1.26, 42.84], [7.99, 1.26, 42.21], [6.4, 0.51, 41.39], [3.78, 5.53, 41.38], [0.71, 0.25, 41.39], [10.9, 6.29, 40.58], [5.08, 6.29, 39.93], [9.58, 7.04, 39.12], [12.2, 7.06, 39.12], [10.91, 4.78, 39.12], [7.99, 1.26, 38.3], [10.9, 6.29, 37.67], [0.58, 0.51, 36.85], [6.69, 0.49, 36.84], [7.98, 2.77, 36.84], [5.07, 1.23, 36.05], [8.04, 1.16, 35.43], [12.47, 7.0, 34.63], [10.72, 4.57, 34.63], [9.4, 2.25, 34.62], [10.9, 6.29, 33.58], [5.16, 6.24, 33.2], [3.6, 5.52, 32.4], [9.51, 5.44, 32.41], [6.49, 0.36, 32.41], [8.06, 1.01, 31.7], [5.09, 1.26, 52.77], [9.51, 2.0, 52.65], [3.52, 2.09, 52.65], [6.59, 7.23, 52.65], [3.63, 3.78, 51.78], [2.18, 1.26, 51.42], [4.98, 3.01, 50.43], [2.29, 3.0, 50.43], [3.63, 5.33, 50.43], [9.44, 3.78, 49.59], [3.63, 3.78, 49.02], [3.77, 2.0, 48.2], [6.38, 7.06, 48.2], [5.09, 4.78, 48.2], [2.18, 1.26, 47.38], [5.08, 1.26, 46.75], [3.49, 0.51, 45.93], [0.88, 0.49, 45.93], [2.17, 2.77, 45.93], [3.63, 3.78, 45.12], [2.18, 1.26, 44.47], [11.04, 4.52, 43.66], [4.93, 4.54, 43.66], [3.64, 2.27, 43.66], [9.44, 3.78, 42.84], [3.63, 3.78, 42.21], [2.04, 3.03, 41.39], [3.78, 0.49, 41.38], [5.07, 2.77, 41.39], [2.18, 1.26, 40.58], [5.08, 1.26, 39.93], [9.58, 2.0, 39.12], [3.48, 2.02, 39.12], [6.55, 7.3, 39.12], [3.63, 3.78, 38.3], [2.18, 1.26, 37.67], [4.94, 3.03, 36.85], [2.33, 3.01, 36.84], [3.62, 5.29, 36.84], [9.47, 3.78, 36.05], [3.52, 3.78, 35.43], [3.79, 2.06, 34.62], [6.42, 7.01, 34.62], [5.05, 4.75, 34.63], [2.18, 1.26, 33.62], [5.09, 1.35, 33.2], [3.58, 0.55, 32.49], [0.86, 0.4, 32.49], [2.09, 2.83, 32.49], [3.38, 3.84, 31.7]], "relaxed_positions_A": [[10.74, 6.19, 7.76], [8.72, 2.7, 7.76], [6.7, 6.19, 7.75], [4.36, 7.54, 7.85], [2.45, 3.62, 7.71], [4.37, 0.29, 7.71], [6.29, 3.62, 7.71], [0.01, 0.01, 10.56], [2.19, 3.78, 10.4], [4.37, 0.0, 10.4], [6.55, 3.78, 10.4], [2.21, 1.27, 11.36], [4.37, 5.02, 11.36], [6.53, 1.27, 11.36], [8.73, 5.04, 11.34], [2.18, 1.26, 14.02], [4.36, 5.03, 14.02], [6.54, 1.26, 14.02], [8.72, 5.03, 14.02], [4.36, 2.52, 14.91], [6.54, 6.29, 14.91], [8.72, 2.52, 14.91], [10.9, 6.29, 14.91], [4.36, 2.52, 17.58], [6.54, 6.29, 17.58], [8.72, 2.52, 17.58], [10.9, 6.29, 17.58], [6.54, 3.78, 18.47], [8.72, 7.55, 18.47], [10.9, 3.78, 18.47], [0.0, 0.0, 18.47], [6.54, 3.78, 21.14], [8.72, 7.55, 21.14], [10.9, 3.78, 21.14], [0.0, 0.0, 21.14], [8.72, 5.03, 22.03], [6.54, 1.26, 22.03], [4.36, 5.03, 22.03], [2.18, 1.26, 22.03], [8.72, 5.03, 24.7], [6.54, 1.26, 24.7], [4.36, 5.03, 24.7], [2.18, 1.26, 24.7], [10.9, 6.29, 25.57], [8.74, 2.53, 25.57], [6.52, 6.31, 25.57], [4.36, 2.49, 25.57], [10.9, 6.29, 28.25], [8.83, 2.6, 28.25], [6.42, 6.36, 28.24], [4.37, 2.39, 28.25], [8.62, 0.12, 29.19], [2.33, 3.8, 29.19], [8.67, 7.41, 29.18], [6.54, 3.79, 28.9], [6.54, 3.78, 31.52], [9.44, 3.78, 52.84], [5.15, 4.52, 52.73], [7.88, 4.61, 52.73], [6.59, 2.2, 52.73], [7.99, 6.29, 51.86], [6.54, 3.78, 51.5], [9.34, 5.52, 50.51], [6.65, 5.51, 50.51], [3.63, 0.3, 50.51], [5.08, 6.29, 49.66], [7.99, 6.29, 49.09], [8.13, 4.52, 48.28], [6.38, 2.02, 48.28], [9.45, 7.3, 48.28], [6.54, 3.78, 47.46], [9.44, 3.78, 46.83], [7.85, 3.03, 46.0], [5.24, 3.01, 46.0], [6.53, 5.29, 46.0], [7.99, 6.29, 45.2], [6.54, 3.78, 44.55], [6.68, 7.04, 43.74], [9.29, 7.06, 43.74], [8.0, 4.78, 43.74], [5.08, 6.29, 42.92], [7.99, 6.29, 42.28], [6.4, 5.55, 41.46], [8.14, 3.01, 41.46], [9.43, 5.29, 41.46], [6.54, 3.78, 40.65], [9.44, 3.78, 40.01], [5.22, 4.52, 39.2], [7.84, 4.54, 39.2], [6.55, 2.27, 39.2], [7.99, 6.29, 38.38], [6.54, 3.78, 37.74], [9.3, 5.55, 36.92], [6.69, 5.53, 36.92], [3.62, 0.25, 36.92], [5.06, 6.31, 36.11], [8.03, 6.38, 35.45], [8.16, 4.6, 34.68], [6.43, 1.96, 34.68], [9.49, 7.27, 34.64], [6.54, 3.78, 34.81], [9.36, 3.76, 33.2], [7.96, 2.92, 32.1], [5.08, 2.97, 32.1], [6.57, 5.44, 32.1], [8.13, 6.47, 31.7], [5.09, 6.29, 52.84], [9.51, 7.04, 52.73], [12.24, 7.13, 52.73], [10.95, 4.72, 52.73], [7.99, 1.26, 51.86], [10.9, 6.29, 51.5], [0.62, 0.49, 50.51], [6.65, 0.48, 50.51], [7.99, 2.81, 50.51], [5.08, 1.26, 49.66], [7.99, 1.26, 49.09], [12.49, 7.04, 48.28], [10.74, 4.54, 48.28], [9.45, 2.27, 48.28], [10.9, 6.29, 47.46], [5.08, 6.29, 46.83], [3.49, 5.55, 46.0], [9.59, 5.53, 46.0], [6.53, 0.25, 46.0], [7.99, 1.26, 45.2], [10.9, 6.29, 44.55], [6.68, 2.0, 43.74], [9.29, 2.02, 43.74], [12.36, 7.3, 43.74], [5.08, 1.26, 42.92], [7.99, 1.26, 42.28], [6.4, 0.51, 41.46], [3.78, 5.53, 41.46], [0.71, 0.25, 41.46], [10.9, 6.29, 40.65], [5.08, 6.29, 40.01], [9.58, 7.04, 39.2], [12.2, 7.06, 39.2], [10.91, 4.78, 39.2], [7.99, 1.26, 38.38], [10.9, 6.29, 37.74], [0.58, 0.51, 36.92], [6.69, 0.49, 36.92], [7.98, 2.77, 36.92], [5.08, 1.23, 36.11], [8.04, 1.18, 35.45], [12.45, 7.02, 34.64], [10.75, 4.59, 34.64], [9.42, 2.24, 34.64], [10.9, 6.29, 33.62], [5.14, 6.23, 33.2], [3.59, 5.49, 32.38], [9.49, 5.47, 32.38], [6.52, 0.37, 32.38], [8.07, 1.05, 31.7], [5.09, 1.26, 52.84], [9.51, 2.0, 52.73], [3.52, 2.09, 52.73], [6.59, 7.23, 52.73], [3.63, 3.78, 51.86], [2.18, 1.26, 51.5], [4.98, 3.0, 50.51], [2.29, 3.0, 50.51], [3.63, 5.33, 50.51], [9.44, 3.78, 49.66], [3.63, 3.78, 49.09], [3.77, 2.0, 48.28], [6.38, 7.06, 48.28], [5.09, 4.78, 48.28], [2.18, 1.26, 47.46], [5.08, 1.26, 46.83], [3.49, 0.51, 46.0], [0.88, 0.49, 46.0], [2.17, 2.77, 46.0], [3.63, 3.78, 45.2], [2.18, 1.26, 44.55], [11.04, 4.52, 43.74], [4.93, 4.54, 43.74], [3.64, 2.27, 43.74], [9.44, 3.78, 42.92], [3.63, 3.78, 42.28], [2.04, 3.03, 41.46], [3.78, 0.49, 41.46], [5.07, 2.77, 41.46], [2.18, 1.26, 40.65], [5.08, 1.26, 40.01], [9.58, 2.0, 39.2], [3.48, 2.02, 39.2], [6.55, 7.3, 39.2], [3.63, 3.78, 38.38], [2.18, 1.26, 37.74], [4.94, 3.03, 36.92], [2.33, 3.01, 36.92], [3.62, 5.29, 36.92], [9.47, 3.79, 36.11], [3.54, 3.77, 35.45], [3.76, 2.05, 34.64], [6.43, 7.05, 34.64], [5.02, 4.77, 34.68], [2.18, 1.26, 33.68], [5.11, 1.34, 33.2], [3.58, 0.52, 32.47], [0.84, 0.41, 32.47], [2.11, 2.85, 32.47], [3.41, 3.81, 31.7]], "largest_force_eV_per_A": 0.068}, "notes_on_the_results": {"warnings": ["The slab of AlSb carries a field, by which its levels are put 0.19 eV higher at the interface than in its middle. The values are less sure for that.", "Alone, the slab of AlSb has states deep in its gap, as a face that isn't fully reconstructed does. Its bare levels, the dipole and the work may therefore be far from a real surface's, and so may the line-up where the crystals hardly bond.", "The joined cell has next to no gap in r²SCAN, so the offsets depend on how the states there are filled.", "Alone, the slab of AlSb has rearranged, moving an atom of Al by 2.9 Å. Its bare levels are that slab's, and the work is measured against it."]}, "run_times": ["structure search with the learned potential PET-MAD and D3 (206 atoms): 748 s on 16 vCPUs (AMD EPYC).", "r²SCAN+rVV10 potentials and edges of a bulk crystal in our DFT code, 2 runs (2 to 10 atoms): 8 s each on 16 vCPUs (AMD EPYC).", "HSE06 band edges of a bulk crystal in our DFT code, 2 runs (2 to 10 atoms): 15 to 16 s each on 16 vCPUs (AMD EPYC).", "r²SCAN+rVV10 relaxation of a slab in our DFT code, 3 runs (56 to 206 atoms): 58 to 2,168 s each on 16 vCPUs (AMD EPYC, Intel Xeon).", "r²SCAN+rVV10 single point of a slab in our DFT code, 2 runs (150 to 206 atoms): 115 to 1,102 s each on 60 vCPUs (AMD EPYC).", "r²SCAN+rVV10 single point of a slab in our DFT code (56 atoms): 36 s on 16 vCPUs (AMD EPYC)."]}